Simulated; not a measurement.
{"material": "F-43m InP(110) on Pnnm InS(010)", "family": "junctions of semiconductors and insulators", "design": {"substrate": "InS", "film": "InP", "fit": 1}, "method": "One abrupt interface between two stoichiometric slabs in vacuum, at 0 K, with the film strained to the substrate. Indices are on the axes of each space group's standard setting. Each crystal was relaxed beforehand in r²SCAN+rVV10 in VASP. The learned potential PET-MAD ranked its faces and endings, and with D3 chose the arrangement, and but for magnetic metals and some other magnets set the film's thinning and inner displacements and each slab's far face, which DFT holds as they are. r²SCAN+rVV10 in our DFT code (PAW, 480 eV, dipole correction) relaxed up to 6 Å on each side of the interface, and the same atoms of each slab alone, for up to three pairs of endings. The values are those of the pair with the highest work of separation less the cost of its two cuts, which is the potential's less what the bare slabs gain in DFT. Band edges are those of the unstrained bulk crystals in HSE06, plus any spin–orbit shift from r²SCAN in VASP, lined up by the atoms' potentials in each slab's middle, and followed to the interface along any field there.", "check_against_measurements": {"summary": "The valence offsets were compared with published measurements on 103 pairs, whatever face was measured, and the conduction offsets on 40, many of them derived from measured gaps. They were 0.91 and 0.93 eV off (root mean square). Half of the valence offsets were within 0.38 eV, but 19 missed by over 1 eV, and the worst by 3.9 eV. Sorted afterwards, those with a face that is said to be made neutral by a partly filled plane, or with a warning of a field, did no better than predicting no change, and those with a gap of over 6 eV were about 1.2 eV off. The work and the dipole are unchecked. About a fifth of the library was added after this comparison: most of its magnets, ordered alloys and semimetals, every crystal of over 24 atoms, and those with Pr, Nd or a noble gas.", "properties": {"valence offset": {"bar": "missed, with a mean error in a change of 0.92 eV, against a bar of 0.35 and 1.76 for predicting no change", "least_change_taken_as_resolved": "0.95 eV"}, "conduction offset": {"bar": "missed, with a mean error in a change of 0.70 eV, against a bar of 0.35 and 1.42 for predicting no change", "least_change_taken_as_resolved": "0.95 eV"}}}, "known_limit": "Our DFT code often warns that a k-mesh, which is shifted off Γ, lacks the crystal's symmetry. For 107 bulk crystals with that warning, the HSE06 gaps were within 0.1 eV of VASP's. Its effect on the slabs is untested.", "warnings": ["Nothing tests how far the two crystals would react in time, or whether this interface could be grown. Other faces, endings or oxygen contents can give very different values."], "caution": "Some of these results are doubtful; see the notes after them.", "substrate": {"formula": "InS", "space_group": "Pnnm", "lattice_lengths_A": [4.488, 10.7, 3.954], "face": "(010)", "cells_in_the_ending": 1, "outer_planes_before_relaxing": "S, In at 0.4 Å, In at 2.9 Å", "on_the_relaxed_bare_face": "each element's outermost atom lies at a depth of 0.0 Å for S and 1.0 Å for In", "hse06_gap_eV": 1.89, "r2scan_rvv10_gap_without_spin_orbit_coupling_eV": 1.48, "spin_orbit_coupling_included": true, "bare_ionisation_energy_eV": 6.91, "bare_electron_affinity_eV": 5.02}, "film": {"formula": "InP", "space_group": "F-43m", "lattice_lengths_A": [5.886, 5.886, 5.886], "face": "(110)", "cells_in_the_ending": 1, "outer_planes_before_relaxing": "InP, InP at 2.1 Å", "on_the_relaxed_bare_face": "each element's outermost atom lies at a depth of 0.0 Å for P and 0.7 Å for In", "note": "The lattice lengths are the unstrained crystal's, and the bare levels the strained film's.", "hse06_gap_eV": 1.38, "r2scan_rvv10_gap_without_spin_orbit_coupling_eV": 1.06, "spin_orbit_coupling_included": true, "bare_ionisation_energy_eV": 5.57, "bare_electron_affinity_eV": 4.19}, "fit": "3 cells of InP(110) on 4 of InS(010), with [1-10] along [001], in 71.0 Å² and 146 atoms; the film is strained by +1.7% and −5.0% in the plane and +0.6% along its normal", "values": {"valence_offset_eV": 0.09, "conduction_offset_eV": -0.42, "work_of_separation_J_per_m2": 0.99, "shortest_distance_across_A": 2.47, "interface_dipole_eV": -1.25, "alignment": "between types I and II, as the two valence edges are nearly level"}, "standard_errors": {}, "definitions": {"valence_offset_eV": "The film's valence edge less the substrate's.", "conduction_offset_eV": "The film's conduction edge less the substrate's.", "work_of_separation_J_per_m2": "The energy to part the interface into two relaxed slabs, with the film still strained.", "shortest_distance_across_A": "The shortest distance between an atom of the substrate and one of the film.", "interface_dipole_eV": "How far joining raises the film's levels against the substrate's, from where a common vacuum level puts them."}, "search": ["the learned potential PET-MAD, with D3's dispersion, relaxed 32 placings, and has a work of separation of 0.98 J/m² for this one", "InS ends, before relaxing and in one cell of its face, in S, In at 0.4 Å, In at 2.9 Å", "InP ends, before relaxing and in one cell of its face, in InP, InP at 2.1 Å"], "other_endings": [], "bonding": "shortest distance across 2.47 Å (In–S, the film's atom first); contacts within 1.17 times their covalent radii and 0.7 Å of both atoms' shortest: In–S 4.2 per nm² at 2.47–2.54 Å, P–In 4.2 per nm² at 2.59–2.68 Å", "structure": {"cell_A": [[3.954, 0.0, 0.0], [0.0, 17.951, 0.0], [0.0, 0.0, 64.0]], "symbols": "S In In S S In In S S In In S S In In S S In In S S In In S S In In S S In In S S In In S S In In S S In In S S In In S S In In S S In In S S In In S S In In S S In In S S In In S S In In S S In In S In P In P In P In P In P In P In P In P In P In P In P In P In P In P In P In P In P In P In P In P In P In P In P In P In P In P In P In P In P In P In P In P In P", "substrate_atoms": 80, "positions_from_the_learned_potential_A": [[1.96, 1.84, 7.72], [3.94, 0.79, 8.7], [0.0, 3.92, 11.13], [1.98, 2.33, 11.46], [0.0, 0.08, 13.56], [1.98, 1.68, 13.92], [1.98, 2.8, 16.47], [0.0, 4.4, 16.83], [1.98, 2.16, 18.91], [0.0, 0.56, 19.27], [0.0, 3.93, 21.82], [1.98, 2.33, 22.18], [0.0, 0.08, 24.26], [1.98, 1.68, 24.62], [1.98, 2.8, 27.17], [0.0, 4.4, 27.53], [1.99, 2.06, 29.65], [0.01, 0.44, 30.03], [3.94, 3.74, 32.7], [1.97, 2.12, 33.05], [1.96, 6.33, 7.72], [3.94, 5.27, 8.7], [0.0, 8.41, 11.13], [1.98, 6.82, 11.46], [0.0, 4.57, 13.56], [1.98, 6.17, 13.92], [1.98, 7.29, 16.47], [0.0, 8.89, 16.83], [1.98, 6.65, 18.91], [0.0, 5.05, 19.27], [0.0, 8.42, 21.82], [1.98, 6.82, 22.18], [0.0, 4.57, 24.26], [1.98, 6.17, 24.62], [1.98, 7.29, 27.17], [0.0, 8.89, 27.53], [1.98, 6.6, 29.66], [3.95, 5.0, 30.07], [3.87, 9.19, 32.86], [1.89, 7.59, 33.09], [1.96, 10.81, 7.72], [3.94, 9.76, 8.7], [0.0, 12.9, 11.13], [1.98, 11.3, 11.46], [0.0, 9.06, 13.56], [1.98, 10.66, 13.92], [1.98, 11.78, 16.47], [0.0, 13.38, 16.83], [1.98, 11.13, 18.91], [0.0, 9.54, 19.27], [0.0, 12.9, 21.82], [1.98, 11.3, 22.18], [0.0, 9.06, 24.26], [1.98, 10.66, 24.62], [1.98, 11.78, 27.17], [0.0, 13.38, 27.53], [1.94, 11.18, 29.59], [3.92, 9.6, 30.03], [3.6, 13.4, 32.28], [1.68, 11.93, 32.86], [1.96, 15.3, 7.72], [3.94, 14.25, 8.7], [0.0, 17.39, 11.13], [1.98, 15.79, 11.46], [0.0, 13.55, 13.56], [1.98, 15.15, 13.92], [1.98, 16.27, 16.47], [0.0, 17.87, 16.83], [1.98, 15.62, 18.91], [0.0, 14.02, 19.27], [0.0, 17.39, 21.82], [1.98, 15.79, 22.18], [0.0, 13.55, 24.26], [1.98, 15.15, 24.62], [1.98, 16.27, 27.17], [0.0, 17.87, 27.53], [2.02, 15.74, 29.57], [0.08, 14.15, 29.81], [3.95, 16.97, 32.54], [2.02, 15.36, 33.01], [1.92, 6.04, 55.59], [3.9, 10.71, 56.28], [3.9, 9.44, 54.04], [1.93, 7.89, 53.92], [1.92, 6.44, 51.82], [3.9, 10.86, 51.89], [3.89, 9.45, 49.77], [1.92, 7.9, 49.77], [1.92, 6.46, 47.68], [3.9, 10.89, 47.68], [3.89, 9.45, 45.58], [1.92, 7.9, 45.58], [1.92, 6.46, 43.49], [3.9, 10.89, 43.49], [3.89, 9.45, 41.39], [1.92, 7.9, 41.39], [1.92, 6.4, 39.41], [3.89, 10.94, 39.31], [3.86, 9.28, 37.4], [1.88, 7.77, 37.34], [1.92, 6.39, 35.25], [3.8, 10.44, 35.21], [1.92, 12.02, 55.59], [3.9, 16.69, 56.28], [3.9, 15.43, 54.04], [1.93, 13.87, 53.92], [1.92, 12.42, 51.82], [3.9, 16.84, 51.89], [3.89, 15.44, 49.77], [1.92, 13.88, 49.77], [1.92, 12.44, 47.68], [3.9, 16.87, 47.68], [3.89, 15.44, 45.58], [1.92, 13.88, 45.58], [1.92, 12.44, 43.49], [3.9, 16.87, 43.49], [3.89, 15.44, 41.39], [1.92, 13.88, 41.39], [1.92, 12.52, 39.24], [3.9, 16.8, 39.2], [3.91, 15.5, 36.93], [1.92, 13.89, 37.01], [1.82, 11.95, 35.37], [0.02, 17.33, 35.08], [1.92, 0.05, 55.59], [3.9, 4.72, 56.28], [3.9, 3.46, 54.04], [1.93, 1.91, 53.92], [1.92, 0.45, 51.82], [3.9, 4.87, 51.89], [3.89, 3.47, 49.77], [1.92, 1.91, 49.77], [1.92, 0.48, 47.68], [3.9, 4.91, 47.68], [3.89, 3.47, 45.58], [1.92, 1.91, 45.58], [1.92, 0.48, 43.49], [3.9, 4.91, 43.49], [3.89, 3.47, 41.39], [1.92, 1.91, 41.39], [1.92, 0.42, 39.33], [3.9, 4.91, 39.36], [3.92, 3.58, 37.23], [1.94, 2.09, 37.42], [2.0, 0.87, 35.28], [3.9, 4.88, 35.05]], "relaxed_positions_A": [[1.96, 1.84, 7.72], [3.94, 0.79, 8.7], [0.0, 3.92, 11.13], [1.98, 2.33, 11.46], [0.0, 0.08, 13.56], [1.98, 1.68, 13.92], [1.98, 2.8, 16.47], [0.0, 4.4, 16.83], [1.98, 2.16, 18.91], [0.0, 0.56, 19.27], [0.0, 3.93, 21.82], [1.98, 2.33, 22.18], [0.0, 0.08, 24.26], [1.98, 1.68, 24.62], [1.98, 2.8, 27.17], [0.0, 4.4, 27.53], [1.99, 2.07, 29.65], [0.03, 0.44, 30.02], [3.95, 3.73, 32.69], [1.98, 2.11, 33.05], [1.96, 6.33, 7.72], [3.94, 5.27, 8.7], [0.0, 8.41, 11.13], [1.98, 6.82, 11.46], [0.0, 4.57, 13.56], [1.98, 6.17, 13.92], [1.98, 7.29, 16.47], [0.0, 8.89, 16.83], [1.98, 6.65, 18.91], [0.0, 5.05, 19.27], [0.0, 8.42, 21.82], [1.98, 6.82, 22.18], [0.0, 4.57, 24.26], [1.98, 6.17, 24.62], [1.98, 7.29, 27.17], [0.0, 8.89, 27.53], [1.98, 6.6, 29.66], [3.96, 5.0, 30.06], [3.88, 9.17, 32.85], [1.89, 7.59, 33.1], [1.96, 10.81, 7.72], [3.94, 9.76, 8.7], [0.0, 12.9, 11.13], [1.98, 11.3, 11.46], [0.0, 9.06, 13.56], [1.98, 10.66, 13.92], [1.98, 11.78, 16.47], [0.0, 13.38, 16.83], [1.98, 11.13, 18.91], [0.0, 9.54, 19.27], [0.0, 12.9, 21.82], [1.98, 11.3, 22.18], [0.0, 9.06, 24.26], [1.98, 10.66, 24.62], [1.98, 11.78, 27.17], [0.0, 13.38, 27.53], [1.94, 11.18, 29.59], [3.91, 9.6, 30.02], [3.49, 13.36, 32.23], [1.57, 11.92, 32.87], [1.96, 15.3, 7.72], [3.94, 14.25, 8.7], [0.0, 17.39, 11.13], [1.98, 15.79, 11.46], [0.0, 13.55, 13.56], [1.98, 15.15, 13.92], [1.98, 16.27, 16.47], [0.0, 17.87, 16.83], [1.98, 15.62, 18.91], [0.0, 14.02, 19.27], [0.0, 17.39, 21.82], [1.98, 15.79, 22.18], [0.0, 13.55, 24.26], [1.98, 15.15, 24.62], [1.98, 16.27, 27.17], [0.0, 17.87, 27.53], [2.03, 15.76, 29.59], [0.11, 14.16, 29.8], [3.97, 16.95, 32.52], [2.07, 15.33, 33.09], [1.92, 6.04, 55.61], [3.9, 10.71, 56.31], [3.9, 9.45, 54.06], [1.92, 7.89, 53.94], [1.92, 6.44, 51.84], [3.9, 10.86, 51.91], [3.89, 9.46, 49.79], [1.92, 7.9, 49.79], [1.91, 6.46, 47.7], [3.89, 10.89, 47.7], [3.89, 9.46, 45.6], [1.92, 7.9, 45.61], [1.91, 6.46, 43.51], [3.89, 10.89, 43.51], [3.89, 9.46, 41.42], [1.92, 7.9, 41.42], [1.91, 6.39, 39.43], [3.89, 10.94, 39.32], [3.84, 9.27, 37.41], [1.87, 7.76, 37.36], [1.92, 6.39, 35.26], [3.76, 10.43, 35.22], [1.92, 12.02, 55.61], [3.9, 16.69, 56.31], [3.9, 15.43, 54.06], [1.92, 13.88, 53.94], [1.92, 12.42, 51.84], [3.9, 16.84, 51.91], [3.89, 15.44, 49.79], [1.92, 13.88, 49.79], [1.91, 12.45, 47.7], [3.89, 16.88, 47.7], [3.89, 15.44, 45.6], [1.92, 13.88, 45.61], [1.91, 12.45, 43.51], [3.89, 16.88, 43.51], [3.89, 15.44, 41.42], [1.92, 13.88, 41.42], [1.91, 12.53, 39.25], [3.9, 16.79, 39.21], [3.91, 15.51, 36.92], [1.92, 13.89, 37.02], [1.78, 11.95, 35.38], [0.06, 17.33, 35.08], [1.92, 0.05, 55.61], [3.9, 4.73, 56.31], [3.9, 3.46, 54.06], [1.92, 1.91, 53.94], [1.92, 0.45, 51.84], [3.9, 4.88, 51.91], [3.89, 3.47, 49.79], [1.92, 1.92, 49.79], [1.91, 0.48, 47.7], [3.89, 4.91, 47.7], [3.89, 3.47, 45.6], [1.92, 1.92, 45.61], [1.91, 0.48, 43.51], [3.89, 4.91, 43.51], [3.89, 3.47, 41.42], [1.92, 1.92, 41.42], [1.92, 0.42, 39.35], [3.89, 4.91, 39.38], [3.93, 3.58, 37.24], [1.95, 2.09, 37.43], [2.03, 0.88, 35.28], [3.9, 4.86, 35.05]], "largest_force_eV_per_A": 0.05}, "notes_on_the_results": {"warnings": ["Alone, the slab of InS has rearranged, moving an atom of S by 1.8 Å. Its bare levels are that slab's, and the work is measured against it."]}, "run_times": ["structure search with the learned potential PET-MAD and D3 (146 atoms): 215 s on 16 vCPUs (AMD EPYC).", "r²SCAN+rVV10 potentials and edges of a bulk crystal in our DFT code, 2 runs (2 to 8 atoms): 10 to 13 s each on 16 vCPUs (Intel Xeon).", "HSE06 band edges of a bulk crystal in our DFT code, 2 runs (2 to 8 atoms): 8 to 19 s each on 16 vCPUs (AMD EPYC, Intel Xeon).", "r²SCAN+rVV10 relaxation of a slab in our DFT code, 3 runs (66 to 146 atoms): 72 to 247 s each on 16 vCPUs (AMD EPYC, Intel Xeon).", "r²SCAN+rVV10 single point of a slab in our DFT code, 3 runs (66 to 146 atoms): 44 to 199 s each on 16 vCPUs (AMD EPYC)."]}